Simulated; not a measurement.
{"subject": "Diffusion of Sn along the coincidence interface of Cu(111) with C-terminated 3C-SiC(-1-1-1)", "series": ["Solutes and the host's own atoms diffusing along the coincidence interface of Cu(111) with C-terminated 3C-SiC(-1-1-1), in which the moving element changes", "Diffusion of Sn along interfaces of Cu (fcc), in which the liner or cap changes"], "method": "Plane-wave PAW r²SCAN, at a cutoff of 450 eV, with no spin–orbit coupling, zero-point energy, tunnelling or entropy. The periodic cell has 163 sites and one defect, 9.1 Å from its images. Its size is fixed, as are the atoms at its second interface, 14.4 Å away through the Cu and 10.3 Å on the other side. The perfect crystal's cell has 108 sites, and meshes that are about as dense. A learned potential proposed the defect's forms and the hops between them, some of several atoms at once, from 4.5 Å into the Cu, where heights are negative, to 1.0 Å beyond the interface. The guest wasn't tried on the sites of the SiC or inside that, where it may lie lower. An optimiser of ours then relaxed on r²SCAN's forces the forms that might be lowest, and the forms and saddles of the lowest routes, aiming at 0.03 eV/Å, on 6 k-points and with a Gaussian smearing of 0.25 eV. Those runs had no spin. It passed by those of the host's hops that the potential, corrected by the case's DFT results, put about 0.3 eV or more under their route's top. Hops in which atoms pass from site to site in a ring round the cell were left out. Each relaxed hop was traced from end to end, in steps that move no atom by more than about 1 Å, so a short one may have no points but its ends and its top. No frequencies were calculated. Each energy is a single point on 34 k-points, with a search for lower electronic states, extrapolated from a smearing of 0.15 eV. There the program solves a few k-points and interpolates to the rest, and the search's trials take a coarser mesh. The other methods are such single points on r²SCAN's deciding structures, on 34 k-points, scaled to their own volume of Cu: PBEsol (390 eV, lengths × 0.9964) and RPBE (390 eV, lengths × 1.0269). Lengths, charges and moments are r²SCAN's. A route is a chain of hops that carries Sn on without end, at least partly along the named direction, and its migration barrier is its highest point over that defect's lowest form. A guest and its vacancy or extra atom travel together, within about half the cell's width, so routes on which they part are left out. Each activation energy counts from the lowest state in its own cell, so where the interface binds the mover it can have a higher one than the crystal and still carry more. An activation energy adds the cost of forming that defect from the lowest state of Sn in the same cell, with the host's atoms taken from or given to the perfect crystal.", "known_errors": "In random cases without a gap, a second search, twice as hard and on another potential, changed the easiest direction's value by 0.03 eV on average (2% of the mean value), and by over 0.1 eV in 4 of 32, and the other direction's by 0.02 eV on average (1% of the mean value), and by over 0.1 eV in 3 of 32. In tests, mostly of metals' grain boundaries, a new search in a cell of about twice the area changed the easiest direction's value by 0.15 eV on average (8% of the mean value), and by over 0.1 eV in 7 of 12, and the other direction's by 0.13 eV on average (6% of the mean value), and by over 0.1 eV in 3 of 11. One ordered boundary or interface at 0 K isn't a real one, which is more disordered and has many routes.", "lab_check": "This sort missed its lab check, of activation energies along wires' interfaces. Differences between liners or caps were off by 0.39 eV, or 128% of their measured size. Real liners and caps are often amorphous, and ours are crystals.", "clean_interface": {"method": "r²SCAN", "surface_cells_of_wire_and_partner": [13, 9], "angle_between_their_shortest_lattice_vectors_deg": 13.9, "wire_strain_percent": 0, "partner_principal_strains_percent": [-1.4, -1.4], "wire_thickness_A": 14.4, "partner_thickness_A": 10.3, "wire_atoms_in_a_full_layer": 13, "wire_atoms_added_at_the_interface": 0, "wires_outer_layers": [{"atoms": 13, "spacing_from_the_partners_first_layer_A": 1.86}], "pairs_across_the_interface": {"Cu-C": {"shortest_A": 1.98, "within_2.5_A": {"pairs_per_nm2": 26.4, "mean_A": 2.25}}, "Cu-Si": {"shortest_A": 2.51, "within_2.92_A": {"pairs_per_nm2": 16.7, "mean_A": 2.69}}}, "work_of_separation_J_m2": 3.07, "work_of_parting_one_layer_within_the_wire_J_m2": 3.39, "found_by": "learned potentials' searches over translations and the number of the wire's atoms, with the lowest forms relaxed in r²SCAN. The orientation and termination were chosen, and the interface was kept sharp."}, "in_the_perfect_crystal": [{"defect": "Sn on a site", "searched": {"PET-MAD": {"starts": 5, "forms": 1}, "r²SCAN": {"forms": 1}}, "forms": [{"form": "A", "Sn": {"neighbours_A": {"Cu": [2.61, 2.61, 2.61, 2.61, 2.61, 2.62, 2.62, 2.62, 2.62, 2.62, 2.62, 2.62]}, "next_atom_beyond_those_A": 3.59, "Voronoi_volume_A3": 12.7, "from_the_nearest_Cu_site_A": 0.0, "Bader_charge_e": 0.35}, "over_the_lowest_form_eV": {"r²SCAN": 0.0}}], "lowest_form_over_the_lowest_state_of_Sn_here_eV": {"r²SCAN": 0.0, "PBEsol": 0.0, "RPBE": 0.0}}, {"defect": "Sn in place of Cu, with one Cu vacancy", "searched": {"PET-MAD": {"starts": 20, "forms": 6, "paths": 10}, "r²SCAN": {"forms": 2, "paths": 2, "further_tops_looked_at": 1}}, "forms": [{"form": "A", "Sn": {"neighbours_A": {"Cu": [2.56, 2.56, 2.56, 2.56, 2.61, 2.61, 2.68, 2.68, 2.68, 2.68, 2.74]}, "next_atom_beyond_those_A": 3.41, "Voronoi_volume_A3": 14.0, "from_the_nearest_Cu_site_A": 0.2, "Bader_charge_e": 0.36}, "emptiest_Cu_site_before_it_was_emptied": {"neighbours_A": {"Cu": [2.53, 2.53, 2.53, 2.53, 2.53, 2.53, 2.53, 2.53, 2.53, 2.53, 2.53, 2.53]}, "next_atom_beyond_those_A": 3.58, "Voronoi_volume_A3": 11.4}, "nearest_atom_to_that_site_now_A": 2.33, "Sn_to_that_A": 2.33, "over_the_lowest_form_eV": {"r²SCAN": 0.0}}, {"form": "B", "Sn": {"neighbours_A": {"Cu": [2.61, 2.61, 2.61, 2.61, 2.61, 2.62, 2.62, 2.62, 2.62, 2.63, 2.63, 2.63]}, "next_atom_beyond_those_A": 3.57, "Voronoi_volume_A3": 12.7, "from_the_nearest_Cu_site_A": 0.02, "Bader_charge_e": 0.35}, "emptiest_Cu_site_before_it_was_emptied": {"neighbours_A": {"Cu": [2.53, 2.53, 2.53, 2.53, 2.53, 2.53, 2.53, 2.53, 2.53, 2.53, 2.53, 2.53]}, "next_atom_beyond_those_A": 3.58, "Voronoi_volume_A3": 11.4}, "nearest_atom_to_that_site_now_A": 2.43, "Sn_to_that_A": 4.36, "over_the_lowest_form_eV": {"r²SCAN": 0.33}}], "lowest_form_over_the_lowest_state_of_Sn_here_eV": {"r²SCAN": 0.82, "PBEsol": 0.91, "RPBE": 0.72}, "main_hops": [{"hop": 1, "between_forms": ["A", "A"], "atoms_that_move_A": [["Sn", 2.13]], "Sn_at_the_top": {"neighbours_A": {"Cu": [2.45, 2.45, 2.45, 2.45, 2.79, 2.79, 2.79, 2.79]}, "next_atom_beyond_those_A": 3.32, "Voronoi_volume_A3": 15.6, "Bader_charge_e": 0.43}, "top_over_its_two_ends_eV": {"r²SCAN": [0.51, 0.51]}, "top_over_the_lowest_form_eV": {"r²SCAN": 0.51}}, {"hop": 2, "between_forms": ["A", "B"], "atoms_that_move_A": [["Cu", 2.42]], "Cu_at_the_top": {"neighbours_A": {"Cu": [2.33, 2.34, 2.35, 2.35]}, "next_atom_beyond_those_A": 2.73, "Voronoi_volume_A3": 14.5, "Bader_charge_e": 0.07}, "top_over_its_two_ends_eV": {"r²SCAN": [0.86, 0.52]}, "top_over_the_lowest_form_eV": {"r²SCAN": 0.86}}], "lowest_route_in_any_direction": {"hops_in_a_repeat": 7, "repeat_A": 2.53, "highest_hop": 2, "migration_barrier_eV": {"r²SCAN": 0.86, "PBEsol": 0.86, "RPBE": 0.73}}}, {"defect": "Sn as an interstitial, or on a site beside an interstitial Cu atom", "not_calculated": "The learned potential put this defect's forms, and any routes that it found, over 1 eV above another's."}], "at_the_interface": [{"defect": "Sn on a site", "searched": {"PET-MAD": {"starts": 26, "forms": 10}, "r²SCAN": {"forms": 2}}, "forms": [{"form": "A", "Sn": {"height_A": -1.01, "neighbours_A": {"C": [2.14]}, "next_atom_beyond_those_A": 2.59, "Voronoi_volume_A3": 12.6, "from_the_nearest_Cu_site_A": 0.02, "Bader_charge_e": 0.61}, "over_the_lowest_form_eV": {"r²SCAN": 0.0}}], "lowest_form_over_the_lowest_state_of_Sn_here_eV": {"r²SCAN": 0.0, "PBEsol": 0.0, "RPBE": 0.0}}, {"defect": "Sn in place of Cu, with one Cu vacancy", "searched": {"PET-MAD": {"starts": 240, "forms": 194, "paths": 346}, "r²SCAN": {"forms": 23, "paths": 15, "further_tops_looked_at": 10}}, "forms": [{"form": "A", "Sn": {"height_A": -1.03, "neighbours_A": {"C": [2.14], "Cu": [2.48, 2.57, 2.58, 2.6, 2.7, 2.71, 2.75, 2.8]}, "next_atom_beyond_those_A": 3.01, "Voronoi_volume_A3": 14.3, "from_the_nearest_Cu_site_A": 0.25, "Bader_charge_e": 0.71}, "emptiest_Cu_site_before_it_was_emptied": {"height_A": -0.91, "neighbours_A": {"C": [2.29, 2.49, 2.94], "Cu": [2.43, 2.47, 2.47, 2.52, 2.55, 2.56, 2.57, 2.57, 2.61], "Si": [2.51]}, "next_atom_beyond_those_A": 3.51, "Voronoi_volume_A3": 11.3}, "nearest_atom_to_that_site_now_A": 2.2, "Sn_to_that_A": 2.2, "over_the_lowest_form_eV": {"r²SCAN": 0.0}}, {"form": "B", "Sn": {"height_A": -1.04, "neighbours_A": {"C": [2.15], "Cu": [2.52, 2.53, 2.54, 2.61, 2.68, 2.68, 2.73, 2.77]}, "next_atom_beyond_those_A": 3.06, "Voronoi_volume_A3": 14.2, "from_the_nearest_Cu_site_A": 0.25, "Bader_charge_e": 0.7}, "emptiest_Cu_site_before_it_was_emptied": {"height_A": -0.87, "neighbours_A": {"C": [2.27, 2.46, 2.89], "Cu": [2.42, 2.49, 2.49, 2.54, 2.56, 2.57, 2.58, 2.6, 2.61], "Si": [2.71]}, "next_atom_beyond_those_A": 3.08, "Voronoi_volume_A3": 11.4}, "nearest_atom_to_that_site_now_A": 2.09, "Sn_to_that_A": 2.47, "over_the_lowest_form_eV": {"r²SCAN": 0.17}}, {"form": "C", "Sn": {"height_A": -1.04, "neighbours_A": {"C": [2.14], "Cu": [2.48, 2.57, 2.6, 2.6, 2.67, 2.68, 2.73]}, "next_atom_beyond_those_A": 2.9, "Voronoi_volume_A3": 14.4, "from_the_nearest_Cu_site_A": 0.33, "Bader_charge_e": 0.7}, "emptiest_Cu_site_before_it_was_emptied": {"height_A": -0.96, "neighbours_A": {"C": [2.04], "Cu": [2.42, 2.47, 2.5, 2.54, 2.55, 2.56, 2.56, 2.56, 2.57], "Si": [2.71]}, "next_atom_beyond_those_A": 3.01, "Voronoi_volume_A3": 11.3}, "nearest_atom_to_that_site_now_A": 1.93, "Sn_to_that_A": 2.51, "over_the_lowest_form_eV": {"r²SCAN": 0.4}}, {"form": "D", "Sn": {"height_A": -0.9, "neighbours_A": {"C": [2.36, 2.49, 2.86], "Cu": [2.48, 2.51, 2.61, 2.62, 2.65, 2.67, 2.71, 2.79], "Si": [2.86]}, "next_atom_beyond_those_A": 3.14, "Voronoi_volume_A3": 13.4, "from_the_nearest_Cu_site_A": 0.09, "Bader_charge_e": 0.86}, "emptiest_Cu_site_before_it_was_emptied": {"height_A": -0.91, "neighbours_A": {"C": [2.29, 2.49, 2.94], "Cu": [2.43, 2.47, 2.47, 2.52, 2.55, 2.56, 2.57, 2.57, 2.61], "Si": [2.51]}, "next_atom_beyond_those_A": 3.51, "Voronoi_volume_A3": 11.3}, "nearest_atom_to_that_site_now_A": 2.21, "Sn_to_that_A": 2.55, "over_the_lowest_form_eV": {"r²SCAN": 0.44}}], "lowest_form_over_the_lowest_state_of_Sn_here_eV": {"r²SCAN": 0.32, "PBEsol": 0.44, "RPBE": 0.24}, "main_hops": [{"hop": 1, "between_forms": ["D", "B"], "atoms_that_move_A": [["Cu", 2.82], ["Sn", 2.39]], "Sn_at_the_top": {"height_A": -0.95, "neighbours_A": {"C": [2.23, 2.79], "Cu": [2.42, 2.51, 2.51, 2.56, 2.6, 2.65, 2.66, 2.66], "Si": [2.89]}, "next_atom_beyond_those_A": 3.04, "Voronoi_volume_A3": 12.5, "Bader_charge_e": 0.73}, "top_over_its_two_ends_eV": {"r²SCAN": [0.64, 0.91]}, "top_over_the_lowest_form_eV": {"r²SCAN": 1.08}}, {"hop": 2, "between_forms": ["A", "C"], "atoms_that_move_A": [["Cu", 2.92], ["Cu", 2.52]], "Cu_at_the_top": {"height_A": -0.86, "neighbours_A": {"C": [2.28, 2.34], "Cu": [2.29, 2.34, 2.4, 2.72, 2.84], "Si": [2.53]}, "next_atom_beyond_those_A": 2.93, "Voronoi_volume_A3": 13.6, "Bader_charge_e": 0.27}, "top": "A saddle that converged only to 0.03 eV/Å.", "top_over_its_two_ends_eV": {"r²SCAN": [1.1, 0.71]}, "top_over_the_lowest_form_eV": {"r²SCAN": 1.1}}], "lowest_route_along_[-101]": {"highest_hop": 2, "migration_barrier_eV": {"r²SCAN": 1.1, "PBEsol": 1.12, "RPBE": 1.03}}, "lowest_route_along_[1-21]": {"highest_hop": 2, "migration_barrier_eV": {"r²SCAN": 1.1, "PBEsol": 1.12, "RPBE": 1.03}}}, {"defect": "Sn as an interstitial, or on a site beside an interstitial Cu atom", "not_calculated": "The learned potential put this defect's forms, and any routes that it found, over 1 eV above another's."}], "result": {"in the perfect crystal": {"carried_in_r²SCAN_by": "Sn in place of Cu, with one Cu vacancy", "activation_energy_eV": {"r²SCAN": 1.68, "PBEsol": 1.77, "RPBE": 1.45}}, "along [-101]": {"carried_in_r²SCAN_by": "Sn in place of Cu, with one Cu vacancy", "activation_energy_eV": {"r²SCAN": 1.42, "PBEsol": 1.55, "RPBE": 1.27}}, "along [1-21]": {"carried_in_r²SCAN_by": "Sn in place of Cu, with one Cu vacancy", "activation_energy_eV": {"r²SCAN": 1.42, "PBEsol": 1.55, "RPBE": 1.27}}, "segregation_energy_eV_negative_if_bound": {"r²SCAN": -0.3, "PBEsol": -0.25, "RPBE": -0.31}, "easiest_top_over_the_lowest_state_in_the_perfect_crystal_eV": {"r²SCAN": 1.12, "PBEsol": 1.31, "RPBE": 0.95}, "easiest_direction_less_the_perfect_crystal_eV": {"r²SCAN": -0.26, "PBEsol": -0.22, "RPBE": -0.19}, "agreement": "The methods agree on the sign. In r²SCAN, PBEsol and RPBE the activation energy is lower along the interface. They span 0.07 eV, or 27% of the largest.", "with_the_segregation_energy_counted": {"about": "That difference plus the segregation energy is the change in the activation energy of the flux of Sn, while it's dilute and in equilibrium with the perfect crystal. A strongly bound one soon fills its sites, and then gains less.", "easiest_direction_less_the_perfect_crystal_eV": {"r²SCAN": -0.55, "PBEsol": -0.47, "RPBE": -0.5}, "agreement": "The methods agree on the sign. In r²SCAN, PBEsol and RPBE that flux has a lower activation energy along the interface. They span 0.08 eV, or 15% of the largest."}, "log10_rates": {"about": "The common logarithm of (kT/h) exp(−E/kT), per second, with that activation energy as E. The prefactor is assumed, and entropies and correlation are left out, so it may be off by a few powers of ten.", "at_100_C": {"easiest direction": {"r²SCAN": -6.3, "PBEsol": -8.0, "RPBE": -4.3, "spread": 3.7}, "perfect crystal": {"r²SCAN": -9.8, "PBEsol": -11.0, "RPBE": -6.7, "spread": 4.3}}, "at_400_C": {"easiest direction": {"r²SCAN": 2.5, "PBEsol": 1.5, "RPBE": 3.6, "spread": 2.1}, "perfect crystal": {"r²SCAN": 0.6, "PBEsol": -0.1, "RPBE": 2.3, "spread": 2.4}}}}, "structures": {"of": "Sn in place of Cu, with one Cu vacancy, at the interface, relaxed in r²SCAN", "cell_A": [[8.8487, 2.1895, 0.0], [-6.3205, 6.5684, 0.0], [0.0, 0.0, 24.6943]], "interface_at_z_A": 12.35, "symbols": "C C C C C C C C C Si Si Si Si Si Si Si Si Si Cu Cu Cu Cu Cu Cu Cu Cu Cu Cu Cu Cu Cu C C C C C C C C C Si Si Si Si Si Si Si Si Si C C C C C C C C C Si Si Si Si Si Si Si Si Si C C C C C C C C C Si Si Si Si Si Si Si Si Si Cu Cu Cu Cu Cu Cu Cu Cu Cu Cu Cu Cu Cu Cu Cu Cu Cu Cu Cu Cu Cu Cu Cu Cu Cu Cu Cu Cu Cu Cu Cu Cu Cu Cu Cu Cu Cu Cu Cu Cu Cu Cu Cu Cu Cu Cu Cu Cu Cu Cu Cu Cu Cu Cu Cu Cu Cu Cu Cu Cu Cu Cu Cu Cu Cu Cu Cu Cu Cu Cu Cu Cu Cu Cu Cu Cu Sn", "lowest_form_A": [[4.63, 6.55, 20.83], [0.0, 0.0, 20.83], [1.68, 5.85, 20.83], [-2.1, 2.19, 20.83], [5.89, 1.47, 20.83], [-1.26, 5.11, 20.84], [3.79, 3.65, 20.83], [-3.38, 7.29, 20.83], [0.86, 2.93, 20.83], [-2.52, 3.89, 21.5], [-4.64, 6.06, 21.48], [3.36, 5.35, 21.5], [-0.4, 1.71, 21.48], [1.25, 7.56, 21.48], [0.43, 4.63, 21.5], [5.48, 3.18, 21.5], [-1.69, 6.81, 21.5], [2.54, 2.43, 21.5], [5.08, 4.35, 23.7], [3.79, 6.54, 23.66], [0.0, 0.0, 23.53], [-1.2, 2.2, 23.7], [-2.51, 4.33, 23.79], [-3.81, 6.51, 23.7], [1.3, 2.2, 23.66], [0.04, 4.42, 23.79], [-1.32, 6.58, 23.79], [3.76, 2.18, 23.7], [2.54, 4.41, 23.7], [1.23, 6.62, 23.7], [6.3, 2.21, 23.66], [-0.42, 8.01, 13.29], [3.79, 3.65, 13.26], [2.95, 0.75, 13.31], [1.69, 5.81, 13.25], [0.84, 2.9, 13.4], [-0.01, -0.0, 13.34], [-1.3, 5.13, 13.21], [6.73, 4.39, 13.27], [-4.22, 4.39, 13.3], [1.27, 7.52, 13.87], [5.48, 3.15, 13.88], [-1.7, 6.81, 13.9], [3.37, 5.36, 13.89], [2.54, 2.43, 13.95], [-4.64, 6.09, 13.89], [0.39, 4.64, 13.83], [-0.45, 1.68, 13.92], [-2.53, 3.9, 13.88], [5.48, 3.16, 15.79], [3.37, 5.35, 15.79], [2.53, 2.44, 15.83], [1.26, 7.53, 15.79], [0.41, 4.62, 15.76], [-0.44, 1.7, 15.81], [-1.69, 6.81, 15.8], [-2.53, 3.9, 15.79], [-4.64, 6.09, 15.8], [7.16, 2.67, 16.42], [5.06, 4.86, 16.41], [4.22, 1.94, 16.43], [2.95, 7.06, 16.41], [2.1, 4.15, 16.41], [1.26, 1.22, 16.42], [-0.0, 6.32, 16.41], [-0.85, 3.41, 16.41], [-2.95, 5.6, 16.42], [5.06, 4.86, 18.31], [2.95, 7.06, 18.31], [2.1, 4.14, 18.31], [7.16, 2.67, 18.31], [-0.0, 6.33, 18.31], [-0.84, 3.41, 18.31], [4.21, 1.94, 18.32], [-2.95, 5.59, 18.32], [1.26, 1.22, 18.32], [-2.1, 2.19, 18.93], [4.63, 6.56, 18.94], [3.79, 3.65, 18.94], [-0.0, -0.0, 18.93], [1.68, 5.84, 18.94], [0.85, 2.92, 18.94], [5.9, 1.46, 18.94], [-1.26, 5.11, 18.94], [-3.37, 7.29, 18.94], [6.33, 3.67, 1.08], [5.04, 5.83, 1.1], [-5.06, 5.83, 1.04], [0.03, 1.45, 1.04], [-1.24, 3.65, 1.11], [-2.53, 5.83, 1.12], [2.55, 1.45, 1.08], [1.29, 3.64, 1.1], [0.01, 5.85, 1.12], [5.07, 1.48, 1.11], [3.8, 3.65, 1.1], [2.52, 5.84, 1.08], [1.27, 8.05, 1.04], [7.61, 2.92, 3.12], [-2.52, 2.93, 3.15], [-3.79, 5.11, 3.14], [1.28, 0.72, 3.12], [0.03, 2.91, 3.14], [-1.25, 5.11, 3.16], [-2.5, 7.3, 3.16], [2.56, 2.91, 3.15], [1.28, 5.11, 3.15], [0.02, 7.31, 3.15], [5.08, 2.94, 3.16], [3.8, 5.11, 3.15], [2.54, 7.3, 3.12], [-2.51, 4.4, 5.19], [-3.77, 6.58, 5.2], [1.3, 2.18, 5.19], [0.03, 4.38, 5.2], [-1.23, 6.57, 5.22], [3.84, 2.19, 5.21], [2.56, 4.37, 5.21], [1.29, 6.56, 5.2], [6.36, 2.2, 5.21], [5.08, 4.39, 5.21], [3.8, 6.57, 5.2], [0.02, -0.0, 5.18], [-1.24, 2.19, 5.18], [-1.27, 3.67, 7.22], [-2.49, 5.87, 7.27], [2.58, 1.47, 7.27], [1.29, 3.64, 7.25], [0.04, 5.82, 7.28], [5.12, 1.47, 7.28], [3.85, 3.66, 7.26], [2.56, 5.82, 7.27], [1.31, 8.02, 7.25], [6.36, 3.67, 7.26], [5.08, 5.87, 7.26], [-5.03, 5.84, 7.25], [0.04, 1.44, 7.21], [-0.09, 2.92, 9.18], [-1.21, 5.12, 9.34], [-2.42, 7.33, 9.37], [2.62, 2.95, 9.29], [1.3, 5.05, 9.37], [0.08, 7.26, 9.34], [5.13, 2.94, 9.36], [3.85, 5.14, 9.33], [2.59, 7.28, 9.33], [7.61, 2.88, 9.3], [-2.54, 2.97, 9.32], [-3.72, 5.17, 9.34], [1.32, 0.71, 9.29], [-1.1, 6.44, 11.47], [3.82, 2.26, 11.49], [2.7, 4.51, 11.46], [1.41, 6.5, 11.37], [6.31, 2.03, 11.38], [5.09, 4.39, 11.48], [4.01, 6.66, 11.38], [0.03, -0.01, 11.34], [-1.45, 2.09, 11.32], [-2.35, 4.42, 11.42], [-3.69, 6.72, 11.39], [1.09, 2.48, 11.31]], "top_of_the_easiest_route_A": [[4.63, 6.55, 20.83], [0.0, 0.0, 20.83], [1.68, 5.85, 20.83], [-2.1, 2.19, 20.83], [5.89, 1.47, 20.83], [-1.26, 5.11, 20.84], [3.79, 3.65, 20.83], [-3.38, 7.29, 20.83], [0.86, 2.93, 20.83], [-2.52, 3.89, 21.5], [-4.64, 6.06, 21.48], [3.36, 5.35, 21.5], [-0.4, 1.71, 21.48], [1.25, 7.56, 21.48], [0.43, 4.63, 21.5], [5.48, 3.18, 21.5], [-1.69, 6.81, 21.5], [2.54, 2.43, 21.5], [5.08, 4.35, 23.7], [3.79, 6.54, 23.66], [0.0, 0.0, 23.53], [-1.2, 2.2, 23.7], [-2.51, 4.33, 23.79], [-3.81, 6.51, 23.7], [1.3, 2.2, 23.66], [0.04, 4.42, 23.79], [-1.32, 6.58, 23.79], [3.76, 2.18, 23.7], [2.54, 4.41, 23.7], [1.23, 6.62, 23.7], [6.3, 2.21, 23.66], [-0.43, 7.98, 13.27], [3.76, 3.6, 13.27], [2.96, 0.67, 13.31], [1.66, 5.77, 13.26], [0.84, 2.83, 13.43], [-0.03, -0.05, 13.3], [-1.23, 5.02, 13.25], [6.7, 4.34, 13.22], [-4.24, 4.33, 13.31], [1.25, 7.49, 13.89], [5.45, 3.11, 13.87], [-1.68, 6.73, 13.86], [3.36, 5.31, 13.89], [2.55, 2.36, 13.94], [-4.65, 6.03, 13.87], [0.42, 4.56, 13.94], [-0.48, 1.63, 13.89], [-2.55, 3.85, 13.87], [5.47, 3.12, 15.78], [3.36, 5.31, 15.79], [2.53, 2.39, 15.82], [1.25, 7.5, 15.79], [0.42, 4.58, 15.82], [-0.45, 1.66, 15.8], [-1.68, 6.76, 15.78], [-2.53, 3.86, 15.78], [-4.65, 6.05, 15.79], [7.15, 2.63, 16.42], [5.05, 4.83, 16.41], [4.22, 1.9, 16.42], [2.94, 7.02, 16.41], [2.11, 4.1, 16.44], [1.25, 1.18, 16.41], [-0.01, 6.29, 16.43], [-0.85, 3.37, 16.42], [-2.96, 5.56, 16.41], [5.06, 4.84, 18.31], [2.95, 7.03, 18.31], [2.11, 4.12, 18.32], [7.16, 2.65, 18.31], [-0.01, 6.31, 18.32], [-0.84, 3.38, 18.32], [4.21, 1.92, 18.31], [-2.95, 5.57, 18.31], [1.26, 1.2, 18.31], [-2.1, 2.17, 18.94], [4.63, 6.54, 18.93], [3.79, 3.63, 18.94], [-0.0, -0.02, 18.93], [1.68, 5.82, 18.94], [0.84, 2.9, 18.94], [5.89, 1.44, 18.94], [-1.27, 5.09, 18.94], [-3.38, 7.27, 18.93], [6.34, 3.72, 1.09], [5.05, 5.88, 1.11], [-5.06, 5.88, 1.04], [0.03, 1.51, 1.05], [-1.24, 3.7, 1.12], [-2.52, 5.88, 1.12], [2.55, 1.5, 1.08], [1.3, 3.69, 1.1], [0.01, 5.9, 1.11], [5.07, 1.53, 1.1], [3.81, 3.7, 1.1], [2.53, 5.89, 1.09], [1.27, 8.1, 1.04], [7.62, 3.02, 3.12], [-2.5, 3.02, 3.15], [-3.78, 5.21, 3.14], [1.29, 0.82, 3.12], [0.04, 3.01, 3.15], [-1.24, 5.21, 3.16], [-2.49, 7.4, 3.15], [2.57, 3.01, 3.15], [1.29, 5.2, 3.16], [0.04, 7.41, 3.15], [5.1, 3.03, 3.15], [3.81, 5.2, 3.15], [2.54, 7.4, 3.13], [-2.5, 4.54, 5.19], [-3.75, 6.72, 5.19], [1.31, 2.33, 5.19], [0.04, 4.53, 5.21], [-1.21, 6.71, 5.22], [3.86, 2.33, 5.21], [2.58, 4.51, 5.2], [1.3, 6.71, 5.22], [6.38, 2.34, 5.2], [5.1, 4.53, 5.21], [3.82, 6.71, 5.2], [0.04, 0.15, 5.19], [-1.22, 2.34, 5.2], [-1.26, 3.87, 7.23], [-2.47, 6.05, 7.27], [2.6, 1.66, 7.24], [1.32, 3.84, 7.24], [0.05, 6.02, 7.32], [5.15, 1.65, 7.27], [3.87, 3.83, 7.27], [2.58, 6.0, 7.28], [1.34, 8.22, 7.28], [6.39, 3.83, 7.27], [5.09, 6.04, 7.24], [-5.0, 6.03, 7.23], [0.06, 1.66, 7.24], [-0.07, 3.27, 9.2], [-1.26, 5.4, 9.46], [-2.42, 7.58, 9.31], [2.61, 3.19, 9.28], [1.34, 5.35, 9.37], [0.15, 7.56, 9.37], [5.18, 3.14, 9.37], [3.89, 5.32, 9.34], [2.67, 7.49, 9.31], [7.7, 3.18, 9.36], [-2.52, 3.14, 9.29], [-3.7, 5.37, 9.29], [1.36, 0.94, 9.27], [-1.1, 7.2, 11.41], [3.78, 2.61, 11.4], [2.64, 4.77, 11.45], [1.53, 6.91, 11.42], [6.6, 2.59, 11.5], [5.17, 4.57, 11.5], [4.23, 6.79, 11.36], [0.24, 0.14, 11.33], [-1.71, 3.66, 11.49], [0.07, 5.1, 11.49], [-3.58, 6.92, 11.34], [1.01, 2.59, 11.31]]}, "run_times": ["search for forms and paths on the learned potential PET-MAD, 17 runs (107 to 163 atoms): 2 to 6,841 s each on 8 vCPUs (AMD EPYC, AMD EPYC 9755, Intel Xeon).", "search for forms and paths on the learned potential PET-MAD, 4 runs (162 to 164 atoms): 50 to 7,217 s each on 16 vCPUs (AMD EPYC, AMD EPYC 9755, Intel Xeon).", "force constants on the learned potential PET-MAD, from which DFT's optimiser starts, 11 runs (162 to 163 atoms): 67 to 338 s each on 8 vCPUs (AMD EPYC, AMD EPYC 9755, Intel Xeon).", "r²SCAN relaxations of forms, paths and saddles in the DFT code, 14 runs (162 to 163 atoms): 16 to 175 s each on one H100.", "r²SCAN single point, with a search for lower electronic states, in the DFT code, 8 runs (162 to 163 atoms): 42 to 74 s each on one H100.", "PBEsol stresses of the perfect crystal, for its lattice, in the DFT code (1 atoms): 4 s on 16 vCPUs (AMD EPYC).", "PBEsol single point, with a search for lower electronic states, in the DFT code, 4 runs (162 to 163 atoms): 24 to 46 s each on one H100.", "RPBE stresses of the perfect crystal, for its lattice, in the DFT code (1 atoms): 5 s on 16 vCPUs (AMD EPYC).", "RPBE single point, with a search for lower electronic states, in the DFT code, 4 runs (162 to 163 atoms): 26 to 37 s each on one H100.", "PBEsol single point, with a search for lower electronic states, in the DFT code (163 atoms): 26 s on one H200.", "RPBE single point, with a search for lower electronic states, in the DFT code (163 atoms): 27 s on one H200.", "r²SCAN relaxations of forms, paths and saddles in the DFT code, 5 runs (107 to 108 atoms): 99 to 197 s each on 8 vCPUs (AMD EPYC).", "r²SCAN single point, with a search for lower electronic states, in the DFT code (108 atoms): 31 s on one H200.", "PBEsol single point, with a search for lower electronic states, in the DFT code, 4 runs (107 to 108 atoms): 364 to 820 s each on 8 vCPUs (AMD EPYC, AMD EPYC 9755, Intel Xeon Platinum 8488C).", "RPBE single point, with a search for lower electronic states, in the DFT code, 4 runs (107 to 108 atoms): 389 to 1,092 s each on 8 vCPUs (AMD EPYC, AMD EPYC 9755, Intel Xeon Platinum 8488C).", "r²SCAN single point, with a search for lower electronic states, in the DFT code, 5 runs (107 to 108 atoms): 323 to 605 s each on 16 vCPUs (AMD EPYC)."]}